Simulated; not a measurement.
{"formula": "MgTa4Se8", "space_group": "P6_3/mmc", "property": "orbital make-up of the electronic states", "method": {"name": "r²SCAN, with Löwdin's projections of the states", "program": "our DFT code", "known_error": "In our tests on 61 crystals, our DFT code and VASP agreed within 0.05 eV on a centre and 1 point on a share nine times in ten, but another choice of orbitals often changes a share by 10 to 60% of itself, and typically moves a centre by 0.1 eV, or by 0.3 for an early metal's d and 0.7 for a metal's p."}, "notes": ["Our DFT code projects the states on free atoms' orbitals, made orthogonal by Löwdin's method, and our own script averages over energy, so counts and shares are approximate.", "A shell's centre is the mean energy of the middle 80% of its filled states, over all its element's atoms, and its marks are the means around their 10% and 90% points. Its count includes its share of the bonds, so a formally empty shell has one too.", "Energies are from the Fermi level, and states are counted down to −17 eV. A shell may have gaps between its marks, so its centre is a mean and needn't be a level. Weight in a distant band can pull a mark far out, and the centre too.", "Densities of states are of both spins, and are converged to about 5%, except beside narrow peaks and in dips. Those at the Fermi level are averaged over about 0.1 eV, so beside a steep edge they take in its tail.", "The rest of the states lies in shells that aren't named, such as most elements' outer s, or in no orbital, as between the atoms. Most metals' empty p shells aren't projected on, so their neighbours' counts and shares take in part of that weight.", "These states are calculated without spin–orbit coupling, which would split Se 4p and Ta 5d."], "structure": {"cell": {"a": 6.961, "c": 13.455}, "sites": [["Mg", "2a", 0, 0, 0], ["Ta", "2b", 0, 0, 0.25], ["Ta", "6h", 0.4874, 0.9748, 0.25], ["Se", "4f", "1/3", "2/3", 0.1192], ["Se", "12k", 0.1698, 0.3396, 0.6293]], "relaxed_in": "r²SCAN", "starting_structure": "a guess, made by putting other elements into another crystal's structure, and relaxing or resizing it with learned potentials"}, "values": {"filled_shells": {"Ta 5d": {"electrons_per_atom": 4.0, "centre_eV": -2.82, "lower_mark_eV": null, "upper_mark_eV": -0.4}, "Se 4p": {"electrons_per_atom": 4.5, "centre_eV": -3.52, "lower_mark_eV": -5.7, "upper_mark_eV": -1.7}}, "states_at_the_fermi_level_per_eV_per_atom": 0.22, "mean_states_per_eV_per_atom_in_ranges_from_the_fermi_level": {"−1.5 to 0 eV": 0.35, "−0.3 to 0 eV": 0.4, "0 to 0.3 eV": 0.19, "0 to 1.5 eV": 0.11}, "shares_at_the_fermi_level_percent": {"Ta 5d": 72, "Se 4p": 22, "the rest": 7}, "states_at_the_fermi_level_per_eV_per_atom_of_its_element": {"Ta 5d": 0.52, "Se 4p": 0.079}}, "ground_state": {"method": "r²SCAN", "program": "our DFT code", "energy_above_hull_meV_per_atom": 0, "magnetic_order": "none"}, "notes_on_the_results": {"notes": ["Part of Ta 5d lies far down, among the s bands, which pull its lower mark down to −8.6 eV, so that isn't given as a value.", "Within 1.5 eV of the Fermi level the density of states, per eV and atom and averaged over about 0.1 eV, is highest (1.06) at −0.50 eV. It stays above half of that from −0.68 to −0.38 eV. Unaveraged, it is under 0.002, as in a gap or a very light band, from about +0.90 to +1.25 eV."]}, "run_times": {"this_property": ["Our DFT code, r²SCAN single point with density of states (26 atoms, 108 k-points, 605-point k-mesh for the density of states): 2.2 min on 16 vCPUs (Intel Xeon)."]}}